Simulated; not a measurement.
{"formula": "Y5O4(SeO3)2Br3", "space_group": "C2/m", "property": "band gap", "method": {"name": "HSE06, without phonons or spin–orbit coupling, but for the values that name the coupling", "program": "dft", "known_error": "In our tests on crystals other than halides to which it gave 4 to 6 eV, HSE06 missed 14 measured band gaps by 0.4 eV on average, nearly always too narrow, and 28 edges of absorption by as much, either way."}, "notes": ["HSE06's band edges were sought on its k-mesh, at points where the ground state's bands lie at or near their edges, and where its own levels pointed to a narrower gap. So a place that symmetry doesn't fix is usually taken from those bands, and is only rough.", "The change that spin–orbit coupling makes to the gap is from HSE06 made self-consistent with it.", "Coordinates of k are in the reciprocal axes of the conventional cell."], "values": {"band_gap_eV": 4.99, "gap_type": "indirect, but nearly direct", "valence_top_at": "zone-boundary point k = (0.5, 0.5, 0.5)", "conduction_bottom_at": "near k = (0.11, 0.52, −0.47)", "least_direct_gap_eV": 5.01, "least_direct_gap_at": "zone-boundary point k = (0.5, 0.5, 0.5)", "band_gap_with_spin_orbit_eV": 4.88, "gap_type_with_spin_orbit": "indirect", "valence_top_with_spin_orbit_at": "Γ", "conduction_bottom_with_spin_orbit_at": "near k = (0, 0.52, 0.5)", "least_direct_gap_with_spin_orbit_eV": 4.95}, "structure": {"cell": {"a": 12.211, "b": 5.462, "c": 10.062, "beta": 88.6}, "sites": [["Y", "2a", 0, 0, 0], ["Y", "4i", 0.29, 0, 0.9009], ["Y", "4i", 0.3953, 0, 0.2268], ["Se", "4i", 0.0855, 0, 0.3052], ["Br", "2d", 0, 0.5, 0.5], ["Br", "4i", 0.1785, 0, 0.6401], ["O", "4i", 0.2181, 0, 0.2642], ["O", "8j", 0.0492, 0.2377, 0.1986], ["O", "8j", 0.1454, 0.253, 0.9426]], "relaxed_in": "r²SCAN", "starting_structure": "a guess, made by putting other elements into another crystal's structure, and relaxing or resizing it with learned potentials"}, "ground_state": {"method": "r²SCAN", "program": "dft", "energy_above_hull_meV_per_atom": 0, "band_gap_eV": 4.13, "magnetic_order": "none"}, "notes_on_the_results": {"notes": ["At their nearest, the two edges' k-points lie 0.20 Å⁻¹ apart."]}, "run_times": {"this_property": ["HSE06 single point with band energies, 2 runs (20 atoms): 11 s (15 k-points, bands at 8 k-points) and 19 s (24 k-points, bands at 6 k-points) on 16 vCPUs (AMD EPYC).", "r²SCAN+SOC single point with band energies (20 atoms, 16 k-points, with a search for the band edges over many further k-points): 16 s on 16 vCPUs (AMD EPYC).", "HSE06+SOC single point with band energies (20 atoms, 15 k-points, bands at 3 k-points): 2.0 min on 32 vCPUs (Intel Xeon).", "Together these used 76 vCPU-minutes."]}}